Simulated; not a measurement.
{"formula": "Hf2Ni3Au", "space_group": "P4mm", "property": "plasma frequency and Fermi velocity", "method": {"name": "r²SCAN", "program": "The DFT code and BoltzTraP2 26.3.1", "known_error": "In our tests on 28 metals, its plasma frequencies missed the measured ones by 13% in the median and were mostly too high, most of all in the magnets Fe and FeSn, at 1.7 and 2.6 times the measured."}, "notes": ["BoltzTraP2 interpolated the bands from 216 irreducible k-points. The sums over the Fermi surface are at 300 K, without spin–orbit coupling. The plasma frequency is Drude's, unscreened. All electrons are taken to have one mean free path λ, which isn't calculated. Correlations that make electrons heavier are left out."], "caution": "The crystal's structure or ground state is in some doubt; see the notes after the results.", "values": {"plasma_frequency_eV": 4.01, "rms_fermi_velocity_1e5_m_per_s": 4.99, "resistivity_times_mean_free_path_1e-16_ohm_m2": 15.9, "lowest_plasma_frequency_eV": 3.05, "highest_plasma_frequency_eV": 4.42, "resistivity_times_mean_free_path_along_best_axis_1e-16_ohm_m2": 13.2, "resistivity_times_mean_free_path_along_worst_axis_1e-16_ohm_m2": 26.9}, "structure": {"cell": {"a": 3.292, "c": 8.32}, "sites": [["Hf", "1a", 0, 0, 0], ["Hf", "1b", 0.5, 0.5, 0.5331], ["Ni", "1a", 0, 0, 0.3732], ["Ni", "1a", 0, 0, 0.6896], ["Ni", "1b", 0.5, 0.5, 0.8518], ["Au", "1b", 0.5, 0.5, 0.1935]], "relaxed_in": "r²SCAN", "starting_structure": "a guess, made by putting other elements into a known structure and scaling its cell"}, "ground_state": {"method": "r²SCAN", "program": "dft", "energy_above_hull_meV_per_atom": 81, "magnetic_order": "none"}, "notes_on_the_results": {"notes": ["The plasma frequency is 4.42 eV in the ab plane and 3.05 along c, with a root mean square of 4.01. On their own k-mesh, these sums have 0.37 states per eV and atom at the Fermi level.", "The resistivity times λ is 13.2 × 10⁻¹⁶ Ω m² in the ab plane and 26.9 along c, with a harmonic mean of 15.9.", "The remaining notes are on the crystal's structure and ground state.", "The crystal's relaxation moved far from the starting structure."]}, "run_times": {"this_property": ["r²SCAN single point with band energies, 3 runs (6 atoms, 486 k-points): from 22 s (bands at 92 k-points) to 31 s (bands at 320 k-points) on 4 vCPUs (AMD EPYC), summing to 84 s.", "BoltzTraP2, band interpolation and Boltzmann transport, 2 runs (6 atoms, 4 bands): 4 s (216 irreducible k-points) and 5 s (92 irreducible k-points) on 4 vCPUs (AMD EPYC).", "Together these used 6.2 vCPU-minutes."]}}